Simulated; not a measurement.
{"material": "P6₃/mmc ScAl₃C₃(10-10) on R3m MoS₂(0001)", "family": "junctions of semiconductors and insulators", "design": {"substrate": "MoS2 R3m", "film": "ScAl3C3", "fit": 1}, "method": "One abrupt interface between two stoichiometric slabs in vacuum, at 0 K, with the film strained to the substrate. Indices are on the axes of each space group's standard setting. Each crystal was relaxed beforehand in r²SCAN+rVV10 in VASP. The learned potential PET-MAD ranked its faces and endings, and with D3 chose the arrangement, and but for magnetic metals and some other magnets set the film's thinning and inner displacements and each slab's far face, which DFT holds as they are. r²SCAN+rVV10 in our DFT code (PAW, 480 eV, dipole correction) relaxed up to 6 Å on each side of the interface, and the same atoms of each slab alone, for up to three pairs of endings. The values are those of the pair with the highest work of separation less the cost of its two cuts, which is the potential's less what the bare slabs gain in DFT. Band edges are those of the unstrained bulk crystals in HSE06, plus any spin–orbit shift from r²SCAN in VASP, lined up by the atoms' potentials in each slab's middle, and followed to the interface along any field there.", "check_against_measurements": {"summary": "The valence offsets were compared with published measurements on 103 pairs, whatever face was measured, and the conduction offsets on 40, many of them derived from measured gaps. They were 0.91 and 0.93 eV off (root mean square). Half of the valence offsets were within 0.38 eV, but 19 missed by over 1 eV, and the worst by 3.9 eV. Sorted afterwards, those with a face that is said to be made neutral by a partly filled plane, or with a warning of a field, did no better than predicting no change, and those with a gap of over 6 eV were about 1.2 eV off. The work and the dipole are unchecked. About a fifth of the library was added after this comparison: most of its magnets, ordered alloys and semimetals, every crystal of over 24 atoms, and those with Pr, Nd or a noble gas.", "properties": {"valence offset": {"bar": "missed, with a mean error in a change of 0.92 eV, against a bar of 0.35 and 1.76 for predicting no change", "least_change_taken_as_resolved": "0.95 eV"}, "conduction offset": {"bar": "missed, with a mean error in a change of 0.70 eV, against a bar of 0.35 and 1.42 for predicting no change", "least_change_taken_as_resolved": "0.95 eV"}}}, "known_limit": "Our DFT code often warns that a k-mesh, which is shifted off Γ, lacks the crystal's symmetry. For 107 bulk crystals with that warning, the HSE06 gaps were within 0.1 eV of VASP's. Its effect on the slabs is untested.", "warnings": ["Nothing tests how far the two crystals would react in time, or whether this interface could be grown. Other faces, endings or oxygen contents can give very different values."], "caution": "Some of these results are doubtful; see the notes after them.", "substrate": {"formula": "MoS2", "space_group": "R3m", "lattice_lengths_A": [3.178, 3.178, 18.608], "face": "(0001)", "cells_in_the_ending": 1, "outer_planes_before_relaxing": "S, Mo at 1.6 Å", "on_the_relaxed_bare_face": "each element's outermost atom lies at a depth of 0.0 Å for S and 1.6 Å for Mo", "hse06_gap_eV": 1.41, "r2scan_rvv10_gap_without_spin_orbit_coupling_eV": 1.02, "spin_orbit_coupling_included": true, "bare_ionisation_energy_eV": 5.74, "bare_electron_affinity_eV": 4.33}, "film": {"formula": "ScAl3C3", "space_group": "P6_3/mmc", "lattice_lengths_A": [3.342, 3.342, 16.691], "face": "(10-10)", "cells_in_the_ending": 1, "outer_planes_before_relaxing": "Al₂C, AlC₂ at 1.0 Å, Sc₂ at 1.9 Å, Al₃C₃ at 2.9 Å (the cut goes through a plane of Al₃C₃, and leaves it partly filled, with Al₂C)", "on_the_relaxed_bare_face": "each element's outermost atom lies at a depth of 0.0 Å for C, 0.2 Å for Al and 2.0 Å for Sc", "note": "The lattice lengths are the unstrained crystal's, and the bare levels the strained film's.", "hse06_gap_eV": 0.73, "r2scan_rvv10_gap_without_spin_orbit_coupling_eV": 0.26, "spin_orbit_coupling_included": false, "bare_ionisation_energy_eV": 3.93, "bare_electron_affinity_eV": 3.2}, "fit": "1 cell of ScAl₃C₃(10-10) on 6 of MoS₂(0001), with [1-210] along [1-210], in 52.5 Å² and 184 atoms; the film is strained by −1.1% and −4.9% in the plane and +1.6% along its normal", "values": {"valence_offset_eV": 1.13, "conduction_offset_eV": 0.45, "work_of_separation_J_per_m2": 0.5, "shortest_distance_across_A": 2.47, "interface_dipole_eV": -0.67, "alignment": "staggered (type II), with the lower conduction edge in MoS₂ and the higher valence edge in ScAl₃C₃"}, "standard_errors": {"valence_offset_eV": 0.2, "conduction_offset_eV": 0.2, "interface_dipole_eV": 0.2}, "definitions": {"valence_offset_eV": "The film's valence edge less the substrate's.", "conduction_offset_eV": "The film's conduction edge less the substrate's.", "work_of_separation_J_per_m2": "The energy to part the interface into two relaxed slabs, with the film still strained.", "shortest_distance_across_A": "The shortest distance between an atom of the substrate and one of the film.", "interface_dipole_eV": "How far joining raises the film's levels against the substrate's, from where a common vacuum level puts them.", "standard_errors": "Rough allowances for tied endings, a field in a slab, charge in r²SCAN's bands or a semimetal's gap on the k-mesh. They aren't statistical, and leave out the method's own error."}, "search": ["the learned potential PET-MAD, with D3's dispersion, relaxed 32 placings, and has a work of separation of 0.56 J/m² for this one", "MoS₂ ends, before relaxing and in one cell of its face, in S, Mo at 1.6 Å", "ScAl₃C₃ ends, before relaxing and in one cell of its face, in Al₂C, AlC₂ at 1.0 Å, Sc₂ at 1.9 Å, Al₃C₃ at 2.9 Å (the cut goes through a plane of Al₃C₃, and leaves it partly filled, with Al₂C)"], "other_endings": [], "bonding": "shortest distance across 2.47 Å (Al–S, the film's atom first); contacts within 1.17 times their covalent radii and 0.7 Å of both atoms' shortest: Al–S 3.8 per nm² at 2.47–2.51 Å", "structure": {"cell_A": [[3.178, 0.0, 0.0], [0.0, 16.511, 0.0], [0.0, 0.0, 61.44]], "symbols": "S Mo S S Mo S S Mo S S Mo S S Mo S S Mo S S Mo S S Mo S S Mo S S Mo S S Mo S S Mo S S Mo S S Mo S S Mo S S Mo S S Mo S S Mo S S Mo S S Mo S S Mo S S Mo S S Mo S S Mo S Al Al C Al C C Sc Sc Al Al Al C C C Al Al Al C C C Sc Sc Al Al Al C C C Al Al Al C C C Sc Sc Al Al Al C C C Al Al Al C C C Sc Sc Al Al Al C C C Al Al Al C C C Sc Sc Al Al Al C C C Al Al Al C C C Sc Sc Al Al Al C C C Al Al Al C C C Sc Sc Al Al Al C C C Al Al Al C C C Sc Sc Al C C Al Al C", "substrate_atoms": 72, "positions_from_the_learned_potential_A": [[1.59, 0.93, 6.6], [1.59, 2.76, 8.16], [1.59, 0.93, 9.71], [3.18, 0.0, 12.75], [3.18, 1.83, 14.3], [0.0, 0.0, 15.86], [-0.0, 1.83, 18.95], [1.59, 0.92, 20.5], [0.0, 1.83, 22.06], [1.59, 0.83, 25.01], [1.59, 2.76, 26.45], [1.59, 1.0, 28.09], [3.18, 3.68, 6.6], [3.18, 5.51, 8.16], [3.18, 3.68, 9.71], [1.59, 2.75, 12.75], [1.59, 4.59, 14.3], [1.59, 2.75, 15.86], [1.59, 4.59, 18.95], [3.18, 3.67, 20.5], [1.59, 4.59, 22.06], [0.0, 3.71, 24.9], [0.01, 5.48, 26.55], [0.0, 3.63, 27.99], [1.59, 6.43, 6.6], [1.59, 8.26, 8.16], [1.59, 6.43, 9.71], [-0.0, 5.5, 12.75], [3.18, 7.34, 14.3], [0.0, 5.5, 15.86], [-0.0, 7.34, 18.95], [1.59, 6.42, 20.5], [0.0, 7.34, 22.06], [1.59, 6.49, 25.06], [1.59, 8.26, 26.73], [1.6, 6.33, 28.15], [3.18, 9.18, 6.6], [3.18, 11.02, 8.16], [3.18, 9.18, 9.71], [1.59, 8.26, 12.75], [1.59, 10.09, 14.3], [1.59, 8.26, 15.86], [1.59, 10.09, 18.95], [3.18, 9.17, 20.5], [1.59, 10.09, 22.06], [0.0, 9.21, 25.2], [0.0, 11.0, 26.8], [0.0, 9.13, 28.33], [1.59, 11.93, 6.6], [1.59, 13.77, 8.16], [1.59, 11.93, 9.71], [-0.0, 11.01, 12.75], [3.18, 12.84, 14.3], [0.0, 11.01, 15.86], [-0.0, 12.84, 18.95], [1.59, 11.92, 20.5], [0.0, 12.84, 22.06], [1.59, 11.91, 25.24], [1.59, 13.76, 26.77], [1.59, 11.94, 28.35], [3.18, 14.69, 6.6], [3.18, 0.01, 8.16], [3.18, 14.69, 9.71], [1.59, 13.76, 12.75], [1.59, 15.59, 14.3], [1.59, 13.76, 15.86], [1.59, 15.59, 18.95], [3.18, 14.68, 20.5], [1.59, 15.59, 22.06], [0.0, 14.61, 25.17], [0.0, 16.49, 26.63], [0.0, 14.74, 28.29], [3.18, 9.91, 54.55], [0.0, 13.75, 54.68], [3.18, 11.82, 54.84], [1.59, 11.92, 53.81], [1.59, 14.52, 53.85], [1.59, 9.07, 53.75], [3.18, 16.03, 52.89], [0.0, 7.69, 52.79], [1.59, 4.22, 51.94], [1.59, 9.91, 51.84], [1.59, 13.88, 51.91], [1.59, 11.88, 51.87], [1.59, 0.76, 51.94], [1.59, 6.23, 51.85], [0.0, 12.03, 50.86], [0.0, 5.71, 50.74], [3.18, 1.67, 51.17], [3.18, 3.67, 51.06], [0.0, 14.54, 50.9], [0.0, 9.12, 50.88], [1.59, 16.09, 50.0], [1.59, 7.81, 49.85], [0.0, 3.4, 49.08], [0.0, 9.93, 48.96], [0.0, 13.9, 48.94], [0.0, 11.9, 48.96], [0.0, 1.07, 49.06], [0.0, 6.41, 48.92], [1.59, 11.9, 47.94], [1.59, 5.63, 48.0], [1.59, 1.65, 48.0], [1.59, 3.64, 47.99], [1.59, 14.59, 47.95], [1.59, 9.2, 47.96], [0.0, 16.02, 47.01], [0.0, 7.77, 47.01], [1.59, 3.64, 46.08], [1.59, 9.9, 46.02], [1.59, 13.88, 46.02], [1.59, 11.89, 46.03], [1.59, 0.94, 46.06], [1.59, 6.33, 46.06], [0.0, 11.9, 45.0], [0.0, 5.63, 45.06], [0.0, 1.65, 45.06], [0.0, 3.64, 45.04], [0.0, 14.59, 45.01], [0.0, 9.2, 45.01], [1.59, 16.02, 44.07], [1.59, 7.77, 44.07], [0.0, 3.64, 43.14], [0.0, 9.9, 43.08], [0.0, 13.88, 43.08], [0.0, 11.89, 43.09], [0.0, 0.94, 43.12], [0.0, 6.33, 43.12], [1.59, 11.9, 42.06], [1.59, 5.63, 42.12], [1.59, 1.65, 42.12], [1.59, 3.64, 42.1], [1.59, 14.59, 42.07], [1.59, 9.2, 42.07], [0.0, 16.02, 41.13], [0.0, 7.77, 41.13], [1.59, 3.64, 40.2], [1.59, 9.9, 40.14], [1.59, 13.88, 40.14], [1.59, 11.89, 40.15], [1.59, 0.94, 40.18], [1.59, 6.33, 40.18], [0.0, 11.9, 39.12], [0.0, 5.63, 39.18], [0.0, 1.65, 39.18], [0.0, 3.64, 39.16], [0.0, 14.59, 39.13], [0.0, 9.2, 39.13], [1.59, 16.02, 38.19], [1.59, 7.77, 38.19], [0.0, 3.64, 37.26], [0.0, 9.9, 37.2], [0.0, 13.88, 37.2], [0.0, 11.89, 37.21], [0.0, 0.94, 37.24], [0.0, 6.33, 37.24], [1.59, 12.14, 36.11], [1.59, 5.61, 36.24], [1.59, 1.63, 36.25], [1.59, 3.63, 36.24], [1.59, 14.45, 36.14], [1.59, 9.11, 36.28], [0.0, 15.95, 35.19], [0.0, 7.72, 35.32], [1.59, 3.54, 34.34], [1.59, 9.82, 34.45], [1.59, 13.85, 34.01], [1.59, 11.86, 34.13], [1.59, 0.96, 34.32], [1.59, 6.4, 34.32], [0.0, 11.31, 33.26], [0.0, 5.63, 33.33], [3.18, 1.64, 33.32], [3.18, 3.65, 33.34], [0.0, 14.77, 33.25], [0.0, 9.3, 33.35], [1.59, 16.01, 32.28], [1.59, 7.85, 32.36], [3.18, 3.55, 31.42], [0.0, 1.03, 31.39], [0.0, 6.47, 31.46], [1.59, 5.65, 30.57], [1.59, 1.71, 30.45], [1.59, 3.7, 30.41]], "relaxed_positions_A": [[1.59, 0.93, 6.6], [1.59, 2.76, 8.16], [1.59, 0.93, 9.71], [3.18, 0.0, 12.75], [3.18, 1.83, 14.3], [0.0, 0.0, 15.86], [0.0, 1.83, 18.95], [1.59, 0.92, 20.5], [0.0, 1.83, 22.06], [1.59, 0.84, 25.03], [1.59, 2.76, 26.47], [1.59, 0.98, 28.12], [3.18, 3.68, 6.6], [3.18, 5.51, 8.16], [3.18, 3.68, 9.71], [1.59, 2.75, 12.75], [1.59, 4.59, 14.3], [1.59, 2.75, 15.86], [1.59, 4.59, 18.95], [3.18, 3.67, 20.5], [1.59, 4.59, 22.06], [0.0, 3.7, 24.94], [0.0, 5.47, 26.6], [0.0, 3.61, 28.06], [1.59, 6.43, 6.6], [1.59, 8.26, 8.16], [1.59, 6.43, 9.71], [0.0, 5.5, 12.75], [3.18, 7.34, 14.3], [0.0, 5.5, 15.86], [0.0, 7.34, 18.95], [1.59, 6.42, 20.5], [0.0, 7.34, 22.06], [1.59, 6.47, 25.1], [1.59, 8.26, 26.73], [1.59, 6.33, 28.19], [3.18, 9.18, 6.6], [3.18, 11.02, 8.16], [3.18, 9.18, 9.71], [1.59, 8.26, 12.75], [1.59, 10.09, 14.3], [1.59, 8.26, 15.86], [1.59, 10.09, 18.95], [3.18, 9.17, 20.5], [1.59, 10.09, 22.06], [0.0, 9.2, 25.2], [0.0, 11.0, 26.78], [0.0, 9.14, 28.32], [1.59, 11.93, 6.6], [1.59, 13.77, 8.16], [1.59, 11.93, 9.71], [0.0, 11.01, 12.75], [3.18, 12.84, 14.3], [0.0, 11.01, 15.86], [0.0, 12.84, 18.95], [1.59, 11.92, 20.5], [0.0, 12.84, 22.06], [1.59, 11.9, 25.22], [1.59, 13.75, 26.74], [1.59, 11.93, 28.33], [3.18, 14.69, 6.6], [3.18, 0.01, 8.16], [3.18, 14.69, 9.71], [1.59, 13.76, 12.75], [1.59, 15.59, 14.3], [1.59, 13.76, 15.86], [1.59, 15.59, 18.95], [3.18, 14.68, 20.5], [1.59, 15.59, 22.06], [0.0, 14.61, 25.15], [0.0, 16.49, 26.63], [0.0, 14.72, 28.27], [3.18, 9.92, 54.59], [0.0, 13.76, 54.71], [3.18, 11.82, 54.87], [1.59, 11.92, 53.85], [1.59, 14.52, 53.89], [1.59, 9.08, 53.79], [3.18, 16.03, 52.93], [0.0, 7.69, 52.82], [1.59, 4.22, 51.98], [1.59, 9.92, 51.88], [1.59, 13.88, 51.94], [1.59, 11.89, 51.91], [1.59, 0.76, 51.98], [1.59, 6.23, 51.89], [0.0, 12.04, 50.9], [0.0, 5.71, 50.78], [3.18, 1.68, 51.21], [3.18, 3.68, 51.1], [0.0, 14.55, 50.93], [0.0, 9.12, 50.92], [1.59, 16.09, 50.03], [1.59, 7.82, 49.89], [0.0, 3.41, 49.12], [0.0, 9.93, 49.0], [0.0, 13.91, 48.98], [0.0, 11.91, 49.0], [0.0, 1.08, 49.1], [0.0, 6.42, 48.96], [1.59, 11.9, 47.98], [1.59, 5.63, 48.04], [1.59, 1.65, 48.04], [1.59, 3.64, 48.02], [1.59, 14.59, 47.99], [1.59, 9.2, 47.99], [0.0, 16.03, 47.05], [0.0, 7.77, 47.05], [1.59, 3.64, 46.12], [1.59, 9.91, 46.06], [1.59, 13.89, 46.06], [1.59, 11.9, 46.07], [1.59, 0.95, 46.1], [1.59, 6.34, 46.1], [0.0, 11.9, 45.04], [0.0, 5.63, 45.1], [0.0, 1.65, 45.1], [0.0, 3.64, 45.08], [0.0, 14.59, 45.05], [0.0, 9.2, 45.05], [1.59, 16.03, 44.11], [1.59, 7.77, 44.11], [0.0, 3.64, 43.18], [0.0, 9.91, 43.12], [0.0, 13.89, 43.12], [0.0, 11.9, 43.13], [0.0, 0.95, 43.16], [0.0, 6.34, 43.16], [1.59, 11.9, 42.1], [1.59, 5.63, 42.16], [1.59, 1.65, 42.16], [1.59, 3.64, 42.14], [1.59, 14.59, 42.11], [1.59, 9.2, 42.11], [0.0, 16.03, 41.17], [0.0, 7.77, 41.17], [1.59, 3.64, 40.24], [1.59, 9.91, 40.18], [1.59, 13.89, 40.18], [1.59, 11.9, 40.19], [1.59, 0.95, 40.22], [1.59, 6.34, 40.22], [0.0, 11.9, 39.15], [0.0, 5.63, 39.21], [0.0, 1.65, 39.22], [0.0, 3.64, 39.2], [0.0, 14.59, 39.17], [0.0, 9.2, 39.17], [1.59, 16.03, 38.22], [1.59, 7.77, 38.23], [0.0, 3.64, 37.3], [0.0, 9.91, 37.24], [0.0, 13.89, 37.24], [0.0, 11.9, 37.25], [0.0, 0.95, 37.28], [0.0, 6.34, 37.28], [1.59, 12.14, 36.17], [1.59, 5.61, 36.28], [1.59, 1.63, 36.28], [1.59, 3.64, 36.27], [1.59, 14.46, 36.18], [1.59, 9.12, 36.31], [0.0, 15.95, 35.23], [0.0, 7.72, 35.37], [1.59, 3.54, 34.36], [1.59, 9.84, 34.48], [1.59, 13.85, 34.07], [1.59, 11.87, 34.18], [1.59, 0.98, 34.34], [1.59, 6.4, 34.35], [0.0, 11.34, 33.28], [0.0, 5.63, 33.36], [3.18, 1.64, 33.34], [3.18, 3.65, 33.34], [0.0, 14.75, 33.29], [0.0, 9.31, 33.39], [1.59, 16.0, 32.35], [1.59, 7.86, 32.44], [3.18, 3.55, 31.42], [0.0, 1.04, 31.4], [0.0, 6.48, 31.47], [1.59, 5.66, 30.61], [1.59, 1.7, 30.48], [1.59, 3.71, 30.39]], "largest_force_eV_per_A": 0.026}, "notes_on_the_results": {"warnings": ["ScAl₃C₃'s bare levels, and so the dipole, are those of its partly filled plane, and may be far from a real surface's. So may the line-up, where the crystals hardly bond.", "In r²SCAN's narrower gaps the two crystals' bands overlap, so charge that passes between them may make the offsets too small."]}, "run_times": ["structure search with the learned potential PET-MAD and D3 (184 atoms): 236 s on 16 vCPUs (Intel Xeon).", "r²SCAN+rVV10 potentials and edges of a bulk crystal in our DFT code, 2 runs (3 to 14 atoms): 9 to 11 s each on 16 vCPUs (AMD EPYC, Intel Xeon).", "HSE06 band edges of a bulk crystal in our DFT code, 2 runs (3 to 14 atoms): 7 to 17 s each on 16 vCPUs (AMD EPYC).", "r²SCAN+rVV10 relaxation of a slab in our DFT code, 3 runs (72 to 184 atoms): 47 to 952 s each on 16 vCPUs (AMD EPYC, Intel Xeon).", "r²SCAN+rVV10 single point of a slab in our DFT code, 3 runs (72 to 184 atoms): 38 to 528 s each on 16 vCPUs (AMD EPYC, Intel Xeon)."]}